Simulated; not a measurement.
{"formula": "Pm2GaSbO7", "space_group": "Imma", "property": "band gap", "method": {"name": "HSE06, without phonons or spin–orbit coupling, but for the values that name the coupling", "program": "our DFT code", "known_error": "In our tests on crystals other than halides to which it gave 4 to 6 eV, HSE06 missed 14 measured band gaps by 0.4 eV on average, nearly always too narrow, and 28 edges of absorption by as much, either way."}, "notes": ["Real 4f levels can lie within the gap, and absorb light below it.", "The remaining notes are on the crystal's structure and ground state.", "Pm is calculated as trivalent, with its 4f electrons held in the core, so their moment and levels are left out. Its PAW file is pslibrary's, regenerated with an added f projector that was set by agreement with VASP.", "The ground state's values with spin–orbit coupling are our DFT code's without it, plus the changes that VASP finds in r²SCAN, since our DFT code can't add it with our PAW files that hold 4f electrons in the core."], "caution": "Some of these results are doubtful; see the notes after them.", "structure": {"cell": {"a": 7.28, "b": 7.398, "c": 10.365}, "sites": [["Pm", "4a", 0, 0, 0], ["Pm", "4c", 0.25, 0.25, 0.25], ["Ga", "4d", 0.25, 0.25, 0.75], ["Sb", "4b", 0, 0, 0.5], ["O", "4e", 0, 0.25, 0.1254], ["O", "4e", 0, 0.25, 0.4229], ["O", "4e", 0, 0.25, 0.8291], ["O", "16j", 0.2007, 0.0422, 0.625]], "relaxed_in": "r²SCAN", "starting_structure": "a guess, made by putting other elements into another crystal's structure, and relaxing or resizing it with learned potentials"}, "values": {"band_gap_eV": 4.11, "gap_type": "direct", "valence_top_at": "Γ", "conduction_bottom_at": "Γ", "least_direct_gap_eV": 4.11, "band_gap_with_spin_orbit_eV": 4.11, "least_direct_gap_with_spin_orbit_eV": 4.11}, "ground_state": {"method": "r²SCAN", "program": "our DFT code", "energy_above_hull_meV_per_atom": 8, "band_gap_eV": 3.11, "band_gap_with_spin_orbit_eV": 3.11, "magnetic_order_without_4f_moments": "none"}, "notes_on_the_results": {"notes": ["Spin–orbit coupling doesn't change the gap in VASP's r²SCAN on this structure, and so is taken not to change HSE06's. That is only an estimate. The least direct gap with it is estimated in the same way. The coupling can't be added in our DFT code, since our PAW files with 4f electrons in the core are only scalar-relativistic."]}, "run_times": {"this_property": ["Our DFT code, HSE06 single point with band energies (22 atoms, 3×3×3 k-mesh, bands at 6 k-points): 3.4 min on 16 vCPUs (Intel Xeon)."]}}